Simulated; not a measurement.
{"property": "segregation of a dopant, solute or vacancy to a planar fault", "host": "GaAs", "host_structure": "zinc-blende", "fault": "intrinsic stacking fault on (1 1 1)", "guest": "O on a site of As, at a charge of +1", "series": ["Guests on sites of As at the intrinsic stacking fault on (1 1 1) in zinc-blende GaAs"], "definition": "A segregation energy is that of the cell with the guest at a site, less that with it at the reference, 12.7 Å from the fault's middle. A negative one means that the fault binds the guest. The cell has a uniform background of opposite charge, and no free carriers. The record is for this charge alone, which needn't be the stable one. The fault is polar: in r²SCAN an electron's potential energy steps by +0.002 eV across it, as the height rises towards the cation face. So a positive guest lies 0.002 eV higher anywhere below the fault, until free carriers screen the step. Its energies are shifted to count from the crystal on the other side, with the repeated cell's own field taken out. Every method takes r²SCAN's step, so they agree more than they otherwise would. ", "method": "r²SCAN in VASP 6.6.1, with plane waves and PAW, in a fixed periodic cell of 192 sites, in which the faults lie 26 Å apart and the guest 13.9 Å from its images. The learned potential PET-MAD, which knows no charge, relaxed 20 starts, with the guest or its neighbours pushed off each site. r²SCAN relaxed every atom, from each ideal site and from a form off it, and from six pushes of the guest or a neighbour, shaken and without symmetry. It took the PAW files As, Ga and O, and our own optimiser moved the atoms. Any Bader charges are critic2's, on VASP's grid, and any moments are within the PAW spheres. The plane waves had a cutoff of 500 eV, with Gaussian smearing of 0.01 eV, and energies are taken to zero width. The k-mesh was 2×2×1, shifted off Γ. Each final structure was run with and without spin, unless it had closed shells and a gap of over 0.4 eV, and the lower state kept. HSE06 and PBEsol repeated the main sites as single points on r²SCAN's structures, at 500 and 500 eV. The structures were scaled by 1.002 for PBEsol, which brings the pure host to that functional's own volume. HSE06 began from r²SCAN's spin, at the one k-point (¼, ¼, ¼) and with a coarser grid for the orbitals, and its energies add r²SCAN's change from those to its own mesh and grid. There is no spin–orbit coupling, and no vibration or temperature. Neighbours are listed out to 3.00 Å, or to 1.22 times the nearest one's distance if that is more. The clean fault's and the perfect crystal's values are from smaller cells, with their own meshes and cutoffs. VASP's warning BRMIX is harmless where it comes from starting a charged cell with neutral atoms' densities.", "known_errors": "No segregation energy has been checked against a measurement. Wider or longer cells moved ten guests' energies by 0.003 eV (3%) on average, and at most by 0.019. A search with about three times the starts, and harder shakes, changed one of 32 cases drawn at random by over 0.01 eV: an interstitial H, by 0.08. None of those guests had a lone pair. Any checks and tests that are quoted were made in another program, our DFT code, on like cells. On 33 cases in semiconductors, the two programs' segregation energies differed on average by 0.005 eV (2%) in r²SCAN and 0.004 (2%) in HSE06, and at most by 0.04 of 1.5 eV.", "segregation_energy_on_the_site_nearest_the_fault's_middle_eV": {"r2SCAN": -0.031, "HSE06": -0.038, "PBEsol": -0.034}, "agreement": "The methods agree on the sign. They span 0.007, or 20% of their mean size.", "lowest_site_near_the_fault": {"height_ang": 2.88, "segregation_energy_eV": {"r2SCAN": -0.032, "HSE06": -0.04, "PBEsol": -0.035}}, "sites": [{"height_ang": -0.41, "segregation_energy_eV": {"r2SCAN": -0.031, "HSE06": -0.038, "PBEsol": -0.034}, "r2SCAN": {"without_the_guest": {"stacking": "hexagonal", "neighbours_ang": "3 Ga at 2.459, 1 Ga at 2.467"}, "neighbours_ang": "3 Ga at 2.018", "move_off_the_site_ang": 0.54, "bader_charge_e": -1.2, "gap_on_a_mesh_that_misses_the_band_edges_eV": 1.12}}, {"height_ang": 2.88, "segregation_energy_eV": {"r2SCAN": -0.032, "HSE06": -0.04, "PBEsol": -0.035}, "r2SCAN": {"without_the_guest": {"stacking": "hexagonal", "neighbours_ang": "3 Ga at 2.457, 1 Ga at 2.467"}, "neighbours_ang": "3 Ga at 2.017", "move_off_the_site_ang": 0.53, "bader_charge_e": -1.2, "gap_on_a_mesh_that_misses_the_band_edges_eV": 1.16}}, {"height_ang": -3.7, "segregation_energy_eV": {"r2SCAN": 0.012}, "r2SCAN": {"without_the_guest": {"stacking": "cubic", "neighbours_ang": "4 Ga at 2.457"}, "neighbours_ang": "2 Ga at 2.018, 1 Ga at 2.025", "move_off_the_site_ang": 0.49, "bader_charge_e": -1.2, "gap_on_a_mesh_that_misses_the_band_edges_eV": 1.09}}, {"height_ang": -10.25, "segregation_energy_eV": {"r2SCAN": 0.003}, "r2SCAN": {"without_the_guest": {"stacking": "cubic", "neighbours_ang": "4 Ga at 2.456"}, "neighbours_ang": "3 Ga at 2.021", "move_off_the_site_ang": 0.48, "bader_charge_e": -1.2, "gap_on_a_mesh_that_misses_the_band_edges_eV": 1.09}}, {"height_ang": 12.7, "role": "the reference", "stands_at_eV": 0.0, "r2SCAN": {"without_the_guest": {"stacking": "cubic", "neighbours_ang": "4 Ga at 2.456"}, "neighbours_ang": "3 Ga at 2.021", "move_off_the_site_ang": 0.48, "bader_charge_e": -1.2, "gap_on_a_mesh_that_misses_the_band_edges_eV": 1.08}}], "clean_fault_r2SCAN": {"energy_mJ_per_m2": 51.6, "expansion_along_the_normal_ang": 0.034, "volume_for_each_site_ang3": 22.84}, "perfect_crystal_r2SCAN": {"space_group": "F-43m (216)", "unstrained_cell_to_which_the_indices_refer": {"a_ang": 5.672, "b_ang": 5.672, "c_ang": 5.672, "alpha": 90.0, "beta": 90.0, "gamma": 90.0}, "bulk_modulus_at_fixed_shape_and_sites_GPa": 74, "unstrained_gap_on_its_own_denser_mesh_eV": 0.98}, "structures_r2SCAN": {"about": "The atoms are those nearest the guest, in Å from it, with z along the fault's normal.", "cell_ang": [[12.032, -6.947, 0.0], [0.0, 13.893, 0.0], [0.0, 0.0, 26.231]], "at_a_height_of_-0.41_ang": ["O 0.000 0.000 0.000", "Ga 0.314 -1.815 0.823", "Ga -1.413 1.181 0.822", "Ga 0.288 0.168 -1.991", "Ga 2.837 1.641 1.151", "As -1.598 -3.200 0.139", "As -3.571 0.221 0.139", "As 0.408 -2.063 -3.053", "As -1.584 1.388 -3.052", "As 2.377 -3.093 0.155", "As 0.443 -1.983 3.335", "As -1.498 1.379 3.334", "As -1.492 3.608 0.156", "As 2.324 1.344 -2.969", "Ga -3.605 -2.079 0.982", "Ga -1.608 -3.249 -2.320", "Ga -3.620 0.236 -2.319", "Ga 0.433 0.253 4.300", "As 4.499 0.223 0.153", "As 2.441 3.788 0.153", "As 2.477 1.432 3.521"], "at_the_reference": ["O 0.000 0.000 0.000", "Ga -0.285 1.826 0.815", "Ga 1.439 -1.160 0.816", "Ga -0.268 -0.154 -1.999", "Ga -2.774 -1.601 1.127", "As 1.626 3.217 0.132", "As 3.599 -0.200 0.132", "As 1.644 0.949 -3.081", "As -0.395 1.998 3.315", "As 1.533 -1.341 3.315", "As -0.368 -2.452 -3.000", "As -2.308 0.908 -3.000", "As 1.550 -3.583 0.149", "As -2.329 3.134 0.148", "Ga 3.635 2.099 0.972", "Ga 1.650 3.274 -2.316", "Ga 3.660 -0.208 -2.316", "As -2.402 -3.756 0.142", "As -4.454 -0.202 0.142", "As -2.417 -1.395 3.485"]}, "run_times": ["r²SCAN relaxation of the perfect crystal, in VASP (2 atoms): 119 s on 16 vCPUs (AMD EPYC).", "r²SCAN relaxation of a fault, with single points of it and of the perfect crystal, in VASP, 2 runs (16 to 28 atoms): 490 to 1,175 s each on 32 vCPUs (AMD EPYC).", "a search of a guest's sites and forms on the learned potential PET-MAD (192 atoms): 70 s on 16 vCPUs (Intel Xeon).", "r²SCAN runs of the wide cell without a guest, in VASP, 2 runs (192 atoms): 797 to 1,644 s each on 32 vCPUs (AMD EPYC).", "r²SCAN relaxation and single point of a guest at one site, in VASP, 40 runs (192 atoms): 3,488 to 24,915 s each on 32 vCPUs (AMD EPYC, Intel Xeon).", "HSE06 single points on r²SCAN's structures, in VASP, 3 runs (192 atoms): 4,358 to 5,125 s each on 32 vCPUs (AMD EPYC).", "PBEsol search for the perfect crystal's volume, in VASP (2 atoms): 22 s on 16 vCPUs (Intel Xeon).", "PBEsol single points on r²SCAN's structures, in VASP, 3 runs (192 atoms): 374 to 703 s each on 32 vCPUs (AMD EPYC)."]}